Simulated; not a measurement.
{"property": "how strain changes a point defect's energies", "host": "4H-SiC", "formula": "SiC", "defect": "As on a site of Si paired with B on a site of Si", "symbol": "As_Si–B_Si", "method": "Plane-wave PAW DFT, in a supercell of 160 sites with one k-point away from Γ, Gaussian smearing of 0.01 eV and no symmetry, at 0 K and without vibrations, dispersion or spin–orbit coupling. Each charge starts from its own lowest site, structure and spin, which a search of many sites, rebonded shapes and random moves had found in r²SCAN and HSE06, without strain and with an older build. HSE06 relaxed the atoms to 0.005 eV/Å without strain, and to 0.01 at each strain of the series. DD-r²SCAN and r²SCAN each moved the atoms again, without strain. Each method has its own lattice and elastic constants, and its cutoff's middle is 390 eV in HSE06, 450 eV in DD-r²SCAN and 450 eV in r²SCAN. DD-r²SCAN is a dielectric-dependent global hybrid on r²SCAN, whose 15.1% of exact exchange is the inverse of r²SCAN's optical permittivity. G₀W₀ gives only the slope of the host's gap, on r²SCAN's orbitals and lattice and among 6×6×2 k-points. Each relaxed cell was searched for lower electronic states. A strained one starts from the unstrained structure and magnetic order, so another form may come lower under strain. Dipoles come from the stress less the perfect supercell's, averaged over the defect's own symmetry.", "known_error": "Against measurements, and as a share of their mean size, HSE06 missed the volumes of 12 dopants in Si, Ge, GaAs and diamond by 20% on average, the pressure shifts of 16 levels in Si, Ge, GaAs and InP by 19%, and the traceless dipoles of 6 defects in Si and diamond by 26%, with every clear sign right. Most of those levels' shifts are largely the band's own. No other host was checked, and so no oxide or nitride.", "definitions": "Strain and stress are positive in tension. The conventional cell's a lies along x and its b in the plane of x and y, and tensors are listed as xx, yy, zz, yz, xz and xy. The elastic dipole is minus the formation energy's slope in the strain, with the atoms' chemical potentials fixed. The relaxation volume is that energy's slope in the pressure, where 1 Å³ is 6.24 meV/GPa. It's the crystal's change of volume at a fixed number of sites. An atom's listed neighbours are only its nearest, and may leave out bonds that are over about a tenth longer. Under biaxial strain the crystal is a film on the named plane with a free face, and under uniaxial stress a bar along the named direction with free sides, both by linear elasticity. Slopes are for the printed orientation under each equivalent plane or direction. The series takes at each sign the one that lowers the energy most, as if the defect could turn. The values hold only for the printed form and its copies under the host's symmetry. Any form on an unlike site or along an unlike bond (basal instead of along c, or the reverse) wasn't strained, though it can lie close in energy and have slopes of the other sign.", "notes": [], "host_crystal": {"space_group": "P6_3mc", "a_b_c_Å": {"HSE06": [3.073, 3.073, 10.056], "DD-r²SCAN": [3.069, 3.069, 10.048], "r²SCAN": [3.078, 3.078, 10.077]}, "volume_per_atom_Å3": {"HSE06": 10.28, "DD-r²SCAN": 10.25, "r²SCAN": 10.33}, "bulk_modulus_GPa": {"HSE06": 233, "DD-r²SCAN": 235, "r²SCAN": 227}, "elastic_constants_in_HSE06_GPa": {"C11": 528, "C12": 115, "C13": 58, "C33": 577, "C44": 171, "C66": 207}, "band_gap_eV": {"HSE06": 3.15, "DD-r²SCAN": 3.51, "r²SCAN": 2.61}, "gap_under_pressure_meV_per_GPa": {"HSE06": 2.4, "DD-r²SCAN": 3.0, "r²SCAN": 2.2, "G₀W₀": 4.4}}, "states": [{"charge": 0, "net_spin_μB": 0, "structure_in_HSE06": {"point_group_within_0.1_Å": "m", "in_words": "One As has 4 C at 1.92 to 1.93 Å, and lies on a site of Si, which in the perfect crystal has 4 neighbours at a mean 1.88 Å. One B has 4 C at 1.75 to 1.77 Å, and lies on a site of Si, which in the perfect crystal has 4 neighbours at a mean 1.89 Å.", "nearest_atoms_Å": ["As 0.00 -0.89 -1.24", "B 0.00 0.89 1.24", "C -1.44 1.70 0.64", "C 1.43 1.70 0.64", "C 0.00 0.86 3.00", "C 0.00 -0.79 0.68", "C 1.56 -0.01 -1.92", "C -1.56 -0.01 -1.92", "C 0.00 -2.70 -1.91"]}, "Bader_charges_and_volumes_in_HSE06": "As +1.46 e and 10.8 Å³; B +1.75 e and 3.3 Å³; the perfect host's C -2.86 e and 16.3 Å³; the perfect host's Si +2.86 e and 4.3 Å³", "elastic_dipole_eV": {"HSE06": [-7.0, -6.9, -6.5, -0.2, 0.0, 0.0], "DD-r²SCAN": [-6.8, -6.7, -6.3, -0.2, 0.0, 0.0], "r²SCAN": [-6.5, -6.3, -5.9, -0.2, 0.0, 0.0]}, "relaxation_volume_Å3": {"HSE06": -4.7, "DD-r²SCAN": -4.5, "r²SCAN": -4.4}, "slopes_of_the_formation_energy": {"meV_per_%_of_biaxial_strain": {"(0 0 1)": {"HSE06": 126, "DD-r²SCAN": 123, "r²SCAN": 117}}, "meV_per_%_of_strain_under_uniaxial_stress": {"[1 0 0]": {"HSE06": 51, "DD-r²SCAN": 50, "r²SCAN": 48}, "[1 1 0], [0 1 0]": {"HSE06": 49, "DD-r²SCAN": 49, "r²SCAN": 47}}}}], "agreement_of_the_methods": "Each of the defect's volumes and slopes has 3 methods. Of the 4 that aren't close to zero, they agree on every sign, and their range is a median 6% of the largest size.", "series_in_HSE06": {"hydrostatic_pressure": {"volume_change_%": [-1.5, 0.0, 1.5], "pressure_GPa": [3.6, 0.0, -3.38], "band_gap_eV": [3.154, 3.146, 3.137], "charge_0": {"change_in_formation_energy_meV": [-104, 0, 100], "mean_distance_from_As_to_its_4_nearest_C_Å": [1.912, 1.922, 1.931], "mean_distance_from_B_to_its_4_nearest_C_Å": [1.746, 1.757, 1.768]}}, "biaxial_strain_on_(0 0 1)": {"strain_%": [-2.0, -1.0, 0.0, 1.0, 2.0], "stress_GPa": [-13.71, -6.58, 0.0, 6.06, 11.62], "volume_change_per_unit_strain": 1.8, "band_gap_eV": [2.986, 3.073, 3.146, 3.145, 3.042], "charge_0": {"change_in_formation_energy_meV": [-271, -131, 0, 121, 232], "mean_distance_from_As_to_its_4_nearest_C_Å": [1.9, 1.911, 1.922, 1.932, 1.943], "mean_distance_from_B_to_its_4_nearest_C_Å": [1.731, 1.744, 1.757, 1.77, 1.784]}}, "uniaxial_stress_along_[1 0 0]_unless_another_is_named": {"strain_%": [-1.0, 0.0, 1.0], "stress_GPa": [-5.12, 0.0, 4.87], "volume_change_per_unit_strain": 0.71, "band_gap_eV": [3.04, 3.146, 3.068], "charge_0": {"direction": ["[1 0 0]", null, "[1 1 0]"], "change_in_formation_energy_meV": [-52, 0, 48], "mean_distance_from_As_to_its_4_nearest_C_Å": [1.917, 1.922, 1.926], "mean_distance_from_B_to_its_4_nearest_C_Å": [1.752, 1.757, 1.763]}}}, "run_times": ["HSE06 relaxation and search for lower states of the perfect supercell, in the DFT code (160 atoms): 23 s on one H100.", "HSE06 relaxation and search for lower states, in the DFT code (160 atoms): 23 s on one H100.", "HSE06 relaxations and searches for lower states under strain of the perfect supercell, in the DFT code, 4 runs (160 atoms): 32 to 58 s each on one H200.", "HSE06 relaxations and searches for lower states under strain, in the DFT code (160 atoms): 125 s on one H100.", "DD-r²SCAN relaxation and search for lower states of the perfect supercell, in the DFT code (160 atoms): 25 s on one H200.", "DD-r²SCAN relaxation and search for lower states, in the DFT code (160 atoms): 49 s on one H100.", "r²SCAN relaxation and search for lower states of the perfect supercell, in the DFT code (160 atoms): 68 s on 8 vCPUs (AMD EPYC).", "r²SCAN relaxation and search for lower states, in the DFT code (160 atoms): 73 s on 8 vCPUs (AMD EPYC 9755)."]}